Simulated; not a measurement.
{"formula": "PdSb2F12", "space_group": "P-1", "property": "Seebeck coefficient against doping and temperature", "of": {"carriers": "electrons"}, "method": {"name": "Boltzmann equation at a constant relaxation time, on r²SCAN's bands with spin–orbit coupling and without rVV10", "program": "The DFT code and BoltzTraP2 26.3.1", "known_error": "In our tests on 18 doped crystals with gaps under 1 eV in r²SCAN, it missed 76 measured coefficients by 24 μV/K in the median, and nine in ten by under 100. Our checks add no k-points between the lines that a note describes, so a value can occasionally be off by several times what they show, above all where many bands cross near an edge, as in a supercell."}, "notes": ["Each mass is that of one parabolic band with as many electrons and the same conductivity or Seebeck coefficient. Those are of the electrons alone, and count the undoped crystal's own among them.", "While one sign of carrier conducts, the coefficient depends on how the relaxation time changes with energy, and not on its length. The second set of values has scattering in proportion to the density of states, which in doped crystals missed measurements by more, nearly always falling short, and sometimes had the wrong sign.", "The highest power factor is sought among the dopings of 10¹⁷ to 10²¹ per cm³ that give the coefficient the carriers' own sign, and leave the Fermi level within 0.5 eV of the gap.", "Doping only moves the Fermi level in the static crystal's bands, which is crude at 10²¹ per cm³. Phonon drag and polarons are left out, and whether the crystal can be so doped or so heated isn't calculated."], "caution": "Some of these results are doubtful; see the notes after them.", "values": {"net_doping_per_cm3": [1e+18, 1e+19, 1e+20, 1e+21], "seebeck_coefficient_microvolt_per_K": {"300 K": [-759, -561, -362, -159], "600 K": [-677, -586, -389, -184], "900 K": [-399, -440, -390, -190]}, "seebeck_coefficient_with_scattering_by_density_of_states_microvolt_per_K": {"300 K": [-788, -590, -391, -190], "600 K": [-752, -610, -411, -205], "900 K": [-512, -513, -407, -202]}, "seebeck_coefficient_by_axis_microvolt_per_K": {"best conducting": {"300 K": [-764, -565, -366, -162], "600 K": [-732, -590, -391, -186], "900 K": [-492, -498, -394, -191]}, "second": {"300 K": [-688, -489, -289, -73], "600 K": [226, -479, -315, -104], "900 K": [387, 332, -216, -121]}, "third": {"300 K": [-680, -481, -282, -70], "600 K": [-473, -501, -315, -105], "900 K": [-157, -240, -293, -124]}}, "conductivity_over_relaxation_time_1e18_per_ohm_m_s": {"300 K": [0.0041, 0.041, 0.41, 4.0], "600 K": [0.0051, 0.036, 0.36, 3.4], "900 K": [0.054, 0.068, 0.31, 2.9]}, "conductivity_over_relaxation_time_by_axis_1e18_per_ohm_m_s": {"best conducting": {"300 K": [0.012, 0.12, 1.2, 11], "600 K": [0.014, 0.1, 1.0, 10], "900 K": [0.14, 0.19, 0.92, 8.6]}, "second": {"300 K": [0.00055, 0.0055, 0.053, 0.37], "600 K": [0.00084, 0.0027, 0.026, 0.19], "900 K": [0.016, 0.014, 0.018, 0.13]}, "third": {"300 K": [0.00016, 0.0016, 0.015, 0.1], "600 K": [0.00013, 0.00076, 0.0073, 0.054], "900 K": [0.0012, 0.0014, 0.0048, 0.036]}}, "undoped_seebeck_coefficient_microvolt_per_K": {"600 K": -529, "900 K": -392}, "undoped_seebeck_coefficient_with_scattering_by_density_of_states_microvolt_per_K": {"600 K": -723, "900 K": -511}, "undoped_seebeck_coefficient_by_axis_microvolt_per_K": {"best conducting": {"600 K": -691, "900 K": -489}, "second": {"600 K": 532, "900 K": 390}, "third": {"600 K": -255, "900 K": -146}}, "undoped_conductivity_over_relaxation_time_1e18_per_ohm_m_s": {"600 K": 0.0029, "900 K": 0.052}, "undoped_conductivity_over_relaxation_time_by_axis_1e18_per_ohm_m_s": {"best conducting": {"600 K": 0.0076, "900 K": 0.14}, "second": {"600 K": 0.0011, "900 K": 0.017}, "third": {"600 K": 8.5e-05, "900 K": 0.0012}}, "undoped_carriers_of_each_sign_per_cm3": {"600 K": 6.7e+17, "900 K": 1.4e+19}, "fermi_level_above_the_conduction_band_bottom_eV": {"300 K": [-0.18, -0.12, -0.06, 0.01], "600 K": [-0.38, -0.27, -0.15, -0.02], "900 K": [-0.4, -0.38, -0.25, -0.06]}, "conductivity_mass_in_electron_masses": {"300 K": [6.8, 6.8, 6.9, 7.1], "600 K": [7.9, 7.9, 7.9, 8.2], "900 K": [9.2, 9.2, 9.2, 9.7]}, "seebeck_mass_in_electron_masses": {"300 K": [7.8, 7.8, 7.7, 6.6], "600 K": [4.8, 4.8, 4.8, 4.2], "900 K": [3.4, 3.4, 3.4, 2.9]}, "highest_power_factor_over_relaxation_time_1e10_W_per_m_K2_s": {"300 K": 10, "600 K": 12, "900 K": 10}, "doping_at_that_power_factor_per_cm3": {"300 K": 7e+20, "600 K": 9e+20, "900 K": 9e+20}, "seebeck_coefficient_at_that_power_factor_microvolt_per_K": {"300 K": -187, "600 K": -195, "900 K": -201}, "gap_of_these_bands_eV": 0.87}, "structure": {"cell": {"a": 5.03, "b": 5.218, "c": 8.489, "alpha": 77.72, "beta": 87.86, "gamma": 70.39}, "sites": [["Pd", "1a", 0, 0, 0], ["Sb", "2i", 0.2307, 0.5333, 0.7255], ["F", "2i", 0.1476, 0.249, 0.2703], ["F", "2i", 0.1584, 0.2784, 0.6251], ["F", "2i", 0.1769, 0.295, 0.9353], ["F", "2i", 0.2924, 0.7576, 0.8764], ["F", "2i", 0.3139, 0.7619, 0.5463], ["F", "2i", 0.3881, 0.6767, 0.2255]], "relaxed_in": "r²SCAN+rVV10", "starting_structure": "a guess, made by putting other elements into another crystal's structure, and relaxing or resizing it with learned potentials"}, "ground_state": {"method": "r²SCAN+rVV10", "program": "dft", "energy_above_hull_meV_per_atom": 49, "magnetic_order": "none"}, "notes_on_the_results": {"notes": ["The undoped crystal's own electrons and holes change the coefficient by 10 μV/K or more up to 10¹⁸ per cm³ at 600 K and up to 10¹⁹ at 900 K, and the second set's often at heavier doping and lower temperature too. Those values hang on the gap, and on giving electrons and holes the same relaxation time. r²SCAN usually makes a gap too narrow. HSE06 gives these bands a gap of 2.87 eV.", "The electrons are so heavy that they may hop rather than move in bands, which the calculation assumes.", "The bands have a gap of 0.87 eV, against a gap of 0.88 eV without spin–orbit coupling.", "Within 0.3 eV of their bottom, the conduction bands have minima at the zone-boundary point k = (0.5, 0.5, 0) (one valley). Here k is in the reciprocal axes of the conventional cell. Valleys with a barrier of under 15 meV between them count as one. Where two bands cross, the interpolation can make the crossing look like a valley.", "The sums count the calculated bands' states within 1.2 eV of the band edges, with BoltzTraP2's limit on the Fermi function's argument (fd._FD_XMAX) set to 60. For the second set, our script finds the mean squared velocity at each energy in bins of 0.005 meV, on up to eight randomly shifted k-meshes.", "BoltzTraP2 interpolated the bands from 1,108 k-points that symmetry leaves distinct, and misses further points near the edges by about 1 meV. The crystal's lattice planes lie up to 8.3 Å apart, so each k-point near a band edge was put on a line of 16 across the zone, at right angles to those planes. As a check, the sums were repeated with lines of half as many, and with a Fourier series that is smoother from one line to the next, each time with other random shifts. That changes the given tables of Seebeck coefficients and conductivities by 1% or less, with a coefficient's size taken as at least 86 μV/K and at most 500.", "The undoped values hang on the gap, and the coefficient above all on the assumption that electrons and holes have the same relaxation time. At 300 K so few carriers cross the gap that they aren't given.", "The values without an axis are for grains of all orientations side by side. In so low a symmetry the axes are the conductivity's principal ones, which are found anew at each doping and temperature. It can conduct under 5% as well along the second and along the third as it does at best, so the coefficient there is of little use, and a few carriers of the other sign can set it.", "The remaining notes are on the crystal's structure and ground state.", "The crystal lies 49 meV per atom above another structure of this formula, one from our own calculations in space group R-3.", "In our tests on compounds of Rh, Ir, Pd, Pt or Au with oxygen or a halogen, so narrow a gap in r²SCAN+rVV10 was typically 45 to 65% narrower than HSE06's, which may itself be too wide."]}, "run_times": {"this_property": ["r²SCAN single point (15 atoms, 48 k-points): 11 s on 4 vCPUs (AMD EPYC).", "r²SCAN single point (15 atoms, 192 k-points): 14 s on 16 vCPUs (AMD EPYC).", "r²SCAN single point with band energies, 2 runs (15 atoms, 120 k-points): 11 s (bands at 82 k-points) and 19 s (bands at 347 k-points) on 16 vCPUs (AMD EPYC).", "r²SCAN+SOC single point with band energies, 2 runs (15 atoms, 90 k-points): 37 s (bands at 100 k-points) and 37 s (bands at 105 k-points) on 16 vCPUs (AMD EPYC).", "r²SCAN+SOC single point with band energies, 4 runs (15 atoms, 90 k-points): from 48 s (bands at 238 k-points) to 3.1 min (bands at 237 k-points) on 16 vCPUs (Intel Xeon), summing to 8.0 min.", "BoltzTraP2, band interpolation and Boltzmann transport, 3 runs (15 atoms, 4 bands): from 7 s (556 irreducible k-points) to 17 s (1,108 irreducible k-points) on 4 vCPUs (Intel Xeon), summing to 36 s.", "BoltzTraP2, band interpolation and search for valleys (15 atoms, 4 bands, 165 irreducible k-points): 2 s on 4 vCPUs (Intel Xeon).", "Together these used 2.7 vCPU-hours."]}}